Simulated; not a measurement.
{"film": "amorphous In–Si oxide (In:Si = 14:1)", "defect": "an oxygen vacancy", "series": "Oxygen vacancies in amorphous In–Si oxide (In:Si = 14:1), from site to site", "method": "Plane-wave PAW DFT in our DFT code, at the one k-point (¼, ¼, ¼) and at the film's own fixed lattice. r²SCAN found the structures, with the middle of a smooth cutoff at 330 eV in the searches and then at 540 eV. HSE06, DD-PBE0 and HISS are single points at those structures, at 510 eV. DD-PBE0 has 1/ε∞ = 0.252 of exact exchange, by the film's calculated ε∞, and HISS is a double range-separated hybrid. An even number of electrons was relaxed without spin, and then tested for a lower magnetic state in r²SCAN, but in the hybrids only at saddles with a narrow gap. \"HSE06, relaxed\" is no single point, but has each structure converged again in HSE06. At each charge DFT relaxed starting structures about the site, and for a full shell that stayed there a learned potential proposed more. The lowest form at the site was taken, which needn't be the lowest in the cell. Where hops were searched, it then settled, step by step, into any lower minimum that it reaches with its electrons kept, either over less than 0.2 eV or, if that minimum is no hop away, by a way no higher than its lowest hop. Values are for the settled form unless they say otherwise. A vacancy lies at that O site of the perfect film which is left over when all O are matched to those by the least movement, so it can move while trapped electrons stay on some of the same metals. An ionised one often settles at another site, and its main level then includes that move. Annealing, which wasn't done, would let an ionised one find lower sites and the glass close up further about it, and so raise its levels. Where no other start held two electrons, some moved metals or an O by 1 to 3 Å to make room for them, and how fast such a form arises is unknown. A hop moves an O or H by over 1.5 Å to another site, or changes what an H is bonded to. It keeps any trapped electrons at every minimum and saddle on its way, and in r²SCAN has a barrier back of at least 0.15 eV. Its barrier is r²SCAN's highest saddle over the start, with no zero-point energy or correction for images. Where it has several, those within 0.1 eV of that one were tested too, and some lower ones, as where its prefactor is large. Its rate adds the waiting time over any of them that lengthens the wait by a quarter or more in some method. An untested one may still be the slowest. A rate is along that one way, and counts no time in any minimum but the start. A hop's end may fall further. A single hop may be undone, so these aren't the activation energies of diffusion. Climbing-image nudged elastic bands (NEBs) ran towards the likeliest neighbouring minima. A saddle was sought at each hump, and any that converged was relaxed down both sides, until saddles, or NEBs with no hump, joined the two ends, or a few rounds had run. The lowest hops found are given, with each sort of end in turn. Rates are from harmonic transition-state theory with quantum modes and no thermal expansion, times Skodje and Truhlar's tunnelling factor for a parabolic barrier. A prefactor is one saddle's rate divided by exp(−barrier/kT), so it includes the zero-point energy, which the barrier leaves out. Every method's rate has r²SCAN's prefactor, in which any other mode within 15 cm⁻¹ of zero counts as 15. The modes are the whole cell's, at the lower cutoff. Structures and charges are r²SCAN's. A metal counts as bonded to O and to H within 2.65 and 2.45 Å for In and 2.15 and 1.95 Å for Si. A bond to O is broken or made if it passes that by 0.15 Å on both sides. Coordinates are in Å from the O, the vacant site, the H or the middle of two H.", "film's_making": "The film is modelled by 6 cubic and periodic cells of 152 atoms, with no surface and no hydrogen of their own. They're fully oxidised (In at +3, Si at +4), so no cation dopes them, and they have no carriers. A learned potential cooled each from a melt, at 30 K/ps from 1,900 to 700 K, at no pressure. Its cations began mixed at random, and cells so small can't show whether they would separate. 1 more of this film's cells was dropped for beginning to crystallise. r²SCAN relaxed the cells to zero pressure, though a cube keeps a shear stress, mostly of 1 to 2 GPa, and aged them: it put a vacancy (neutral, and +2) or a proton at each O, or a hydride beside each metal atom, relaxed, undid that and relaxed again, and kept forms that were over 0.04 eV lower with no O–O or metal–metal bond. A wider search can still find lower ones. A sputtered or ALD film isn't made so, and its structure may differ.", "known_errors": "A random sample of defects was repeated, across some tens of amorphous oxides of In or Sn with various other cations. At the same structures, 55 r²SCAN barriers differed in VASP by 0.04 eV (root mean square; 5% of their mean). Against the RPA at the same structures, 227 barriers differed by 14% of their mean in r²SCAN, 8% in HSE06, 7% in DD-PBE0 and 18% in HISS (root mean squares). On average r²SCAN's were 7% lower, and HISS's 7% higher. The following tests are of the same methods in amorphous In–Ga–Zn oxides, and not in this film. At 34 sites r²SCAN's search was repeated with twice the effort and another seed. Of their 50 lowest barriers, 37 stayed within 0.05 eV. The rest moved by a median of 24%, and three several-fold, mostly as the defect began in another form. At the full cutoff and with opposite finite differences, 12 hops' r²SCAN prefactors moved by 0.08 of a decade (root mean square; 20%), but the harmonic approximation itself wasn't tested. Converged again in cells eight times as large, in r²SCAN at the lower cutoff, 61 barriers moved by 0.10 eV (root mean square; 12% of their mean), and most where the defect rearranges the film widely. Nine more had saddles whose filled level lay over r²SCAN's conduction edge or within 0.3 eV of it, and at least four of those ionised. Even with their electrons kept at the defect, the nine fell by 25% on average (17% in HSE06 at those structures), and two by over 75%. ", "lab_check": "Nothing that this method gives for defects in this film has been checked against measurements. Against six measured amorphous oxides with Sn or Mg, HSE06's gaps were on average 31% too narrow, and HISS's and DD-PBE0's 12 and 15% off (root mean squares). What follows is of the same method in oxides of In, Ga and Zn alone. We found no measured barrier or rate that is known to be this defect's, so these values are unchecked. Models of films' anneals and transistors' drift that were built on like calculations have missed their tests against measurements.", "cell": {"atoms": "In56 Si4 O92", "side_Å": 12.57, "film's_density_g/cm³": 6.66}, "site": "cell 3, site 81 (In4), an O that was chosen at random, apart from its cell's others", "charges": [{"charge": "+2", "start": {"vacant_O_site_in_the_perfect_film": {"its_metals_(and_how_many_O_each_has)": "In at 2.11 Å (6 O), In at 2.14 Å (4 O), In at 2.19 Å (6 O), In at 2.26 Å (6 O)", "Bader_charge_e": -1.27, "electron's_potential_energy_over_the_mean_at_O_eV": -0.48}}, "search": "11 relaxations at neighbouring places, 53 NEBs and 57 saddles", "hops": [{"hop": "the vacancy moves", "saddles_on_the_way": 1, "film's_change": {"furthest_move": "O by 2.01 Å", "move_over_0.5_Å": "8 O and 2 In", "bonds_broken": "6 In–O", "bonds_made": "6 In–O"}, "saddle": {"its_unstable_mode_moves_most": "O", "moving_O's_metals": "In at 2.02 Å (5 O), In at 2.04 Å (6 O)", "atoms_within_3.5_Å_of_the_moving_O_xyz": "O 0.00 0.00 0.00; In -1.48 0.45 1.29; In 1.91 -0.70 0.15; O -2.46 1.33 -0.33; In 0.62 1.36 -2.56; O 2.38 0.48 -1.74; O 1.47 -2.26 -1.35; O -0.93 -0.08 -2.88; O 1.61 -1.43 2.29; In -2.71 -0.01 -1.80; O -0.88 2.46 1.97; O -0.20 3.01 -1.49; In -0.53 -2.76 -1.86; O -0.77 0.03 3.32; In 0.29 3.36 0.50", "imaginary_wavenumber_cm⁻¹": 94}, "end": {"metals_about_the_emptied_site": "In2Si"}, "end_over_the_start_eV": {"r²SCAN": -0.71, "HSE06": -0.71, "DD-PBE0": -0.72, "HISS": -0.82, "HSE06, relaxed": -0.73}, "barrier_eV": {"r²SCAN": 0.44, "HSE06": 0.32, "DD-PBE0": 0.32, "HISS": 0.2, "HSE06, relaxed": 0.32}, "barrier's_range_across_methods": {"eV": 0.24, "percent_of_their_mean": 76}, "zero-point_change_eV": 0.04, "rates": {"100 °C": {"prefactor_THz": 0.33, "log10_of_the_rate_per_second": {"r²SCAN": 5.6, "HSE06": 7.2, "DD-PBE0": 7.2, "HISS": 8.9, "HSE06, relaxed": 7.2}, "range_in_decades": 3.3}, "250 °C": {"prefactor_THz": 0.42, "log10_of_the_rate_per_second": {"r²SCAN": 7.4, "HSE06": 8.6, "DD-PBE0": 8.5, "HISS": 9.7, "HSE06, relaxed": 8.5}, "range_in_decades": 2.3}, "400 °C": {"prefactor_THz": 0.46, "log10_of_the_rate_per_second": {"r²SCAN": 8.4, "HSE06": 9.3, "DD-PBE0": 9.3, "HISS": 10.2, "HSE06, relaxed": 9.3}, "range_in_decades": 1.8}}}, {"hop": "the vacancy moves", "saddles_on_the_way": 2, "at_the_highest": "a rearrangement on the way", "film's_change": {"furthest_move": "O by 2.94 Å", "move_over_0.5_Å": "26 O, 1 Si and 5 In", "bonds_broken": "20 In–O and 1 Si–O", "bonds_made": "18 In–O and 1 Si–O"}, "saddle": {"its_unstable_mode_moves_most": "Si", "moving_O's_metals": "Si at 2.11 Å (5 O), In at 2.16 Å (6 O), In at 2.27 Å (6 O), In at 2.34 Å (6 O)", "atoms_within_3.5_Å_of_the_moving_O_xyz": "O 0.00 0.00 0.00; Si -0.84 -1.79 0.74; In -1.15 1.54 0.98; In -0.17 -0.86 -2.09; In 2.27 0.53 -0.11; O -2.17 -0.87 0.97; O -0.75 -2.47 -0.72; O 1.98 -0.89 -1.71; O 0.29 -2.05 1.90; O 2.05 -0.01 2.01; O -1.80 2.64 -0.60; O -0.37 1.41 2.97; O -2.39 -0.59 -2.26; O -0.46 1.24 -3.08", "imaginary_wavenumber_cm⁻¹": 228}, "end": {"metals_about_the_emptied_site": "In4"}, "end_over_the_start_eV": {"r²SCAN": 0.09, "HSE06": 0.14, "DD-PBE0": 0.14, "HISS": 0.16, "HSE06, relaxed": 0.12}, "barrier_eV": {"r²SCAN": 0.48, "HSE06": 0.56, "DD-PBE0": 0.56, "HISS": 0.7, "HSE06, relaxed": 0.56}, "barrier's_range_across_methods": {"eV": 0.22, "percent_of_their_mean": 39}, "zero-point_change_eV": -0.05, "other_saddles_that_slow_it": [{"over_r²SCAN's_highest_eV": {"r²SCAN": -0.05, "HSE06": -0.07, "DD-PBE0": -0.07, "HISS": -0.14}, "imaginary_wavenumber_cm⁻¹": 116, "zero-point_change_eV": -0.02, "prefactor_THz": {"100 °C": 6.7, "250 °C": 6.1, "400 °C": 5.9}}], "rates": {"100 °C": {"prefactor_THz": 11.0, "log10_of_the_rate_per_second": {"r²SCAN": 6.4, "HSE06": 5.4, "DD-PBE0": 5.4, "HISS": 3.6, "HSE06, relaxed": 5.4}, "range_in_decades": 2.9}, "250 °C": {"prefactor_THz": 8.2, "log10_of_the_rate_per_second": {"r²SCAN": 8.2, "HSE06": 7.4, "DD-PBE0": 7.4, "HISS": 6.2, "HSE06, relaxed": 7.4}, "range_in_decades": 2.0}, "400 °C": {"prefactor_THz": 7.4, "log10_of_the_rate_per_second": {"r²SCAN": 9.1, "HSE06": 8.5, "DD-PBE0": 8.5, "HISS": 7.6, "HSE06, relaxed": 8.5}, "range_in_decades": 1.5}}, "notes": ["Its rates count the other saddle given too, while the barrier and the prefactor beside them are those of r²SCAN's highest alone. A height over it is from single points at both saddles, as the search left them, with spin tested only at a narrow gap. Relaxed HSE06 takes HSE06's."]}, {"hop": "the vacancy moves", "saddles_on_the_way": 3, "film's_change": {"furthest_move": "O by 2.07 Å", "move_over_0.5_Å": "10 O, 1 In and 1 Si", "bonds_broken": "4 In–O and 1 Si–O", "bonds_made": "8 In–O and 1 Si–O"}, "saddle": {"its_unstable_mode_moves_most": "O", "moving_O's_metals": "In at 2.03 Å (4 O), In at 2.11 Å (5 O), In at 2.13 Å (6 O)", "atoms_within_3.5_Å_of_the_moving_O_xyz": "O 0.00 0.00 0.00; In 1.04 1.21 -1.25; In 1.05 -0.31 1.80; In -1.28 -1.69 -0.15; O -0.49 -1.78 1.90; O 2.06 1.48 0.81; O -2.08 -0.69 -1.73; O 0.32 0.84 -3.15; In -2.18 1.92 1.67; O 0.00 -3.23 -1.15", "imaginary_wavenumber_cm⁻¹": 85}, "end": {"metals_about_the_emptied_site": "In4"}, "end_over_the_start_eV": {"r²SCAN": 0.05, "HSE06": 0.06, "DD-PBE0": 0.06, "HISS": 0.02, "HSE06, relaxed": 0.06}, "barrier_eV": {"r²SCAN": 0.51, "HSE06": 0.5, "DD-PBE0": 0.5, "HISS": 0.48, "HSE06, relaxed": 0.48}, "barrier's_range_across_methods": {"eV": 0.03, "percent_of_their_mean": 7}, "zero-point_change_eV": 0.01, "other_saddles_that_slow_it": [{"over_r²SCAN's_highest_eV": {"r²SCAN": -0.03, "HSE06": 0.06, "DD-PBE0": 0.06, "HISS": 0.22}, "imaginary_wavenumber_cm⁻¹": 228, "zero-point_change_eV": -0.05, "prefactor_THz": {"100 °C": 11.0, "250 °C": 8.2, "400 °C": 7.4}}], "rates": {"100 °C": {"prefactor_THz": 0.45, "log10_of_the_rate_per_second": {"r²SCAN": 4.8, "HSE06": 4.8, "DD-PBE0": 4.8, "HISS": 3.6, "HSE06, relaxed": 5.1}, "range_in_decades": 1.5}, "250 °C": {"prefactor_THz": 0.48, "log10_of_the_rate_per_second": {"r²SCAN": 6.8, "HSE06": 6.8, "DD-PBE0": 6.8, "HISS": 6.1, "HSE06, relaxed": 7.0}, "range_in_decades": 0.8}, "400 °C": {"prefactor_THz": 0.49, "log10_of_the_rate_per_second": {"r²SCAN": 7.9, "HSE06": 7.9, "DD-PBE0": 7.9, "HISS": 7.5, "HSE06, relaxed": 8.0}, "range_in_decades": 0.5}}, "notes": ["Its rates count the other saddle given too, while the barrier and the prefactor beside them are those of r²SCAN's highest alone. A height over it is from single points at both saddles, as the search left them, with spin tested only at a narrow gap. Relaxed HSE06 takes HSE06's."]}], "notes": ["The search also has a saddle that r²SCAN converged from a structure to which HSE06 had carried a higher one."]}, {"charge": "0", "start": {"vacant_O_site_in_the_perfect_film": {"its_metals_(and_how_many_O_each_has)": "In at 2.11 Å (6 O), In at 2.14 Å (4 O), In at 2.19 Å (6 O), In at 2.26 Å (6 O)", "Bader_charge_e": -1.27, "electron's_potential_energy_over_the_mean_at_O_eV": -0.48}, "trapped_electrons": {"of_the_highest_filled_level": "In with 3 O has 18% (and gains 0.57 e), In with 5 O has 11% (and gains 0.35 e), In with 5 O has 5% (and gains 0.15 e)", "closest_of_those_metals": "In–In at 3.31 Å, against 3.33 in the perfect film"}}, "search": "12 relaxations at neighbouring places, 19 NEBs and 19 saddles", "ionising": "It can give electrons to the conduction band. In r²SCAN the lowest such way found has its top 0.12 eV over the start. That is only an upper bound, and has no rate, since the band lies well over its true edge at this k-point. That way is lower than any hop that was found at this charge, so in r²SCAN it would probably ionise first.", "hops": [{"hop": "the vacancy moves", "saddles_on_the_way": 3, "film's_change": {"furthest_move": "O by 3.08 Å", "move_over_0.5_Å": "2 O", "bonds_broken": "4 In–O", "bonds_made": "5 In–O"}, "saddle": {"its_unstable_mode_moves_most": "O", "moving_O's_metals": "In at 2.03 Å (5 O), In at 2.28 Å (4 O), In at 2.39 Å (6 O), In at 2.51 Å (5 O)", "atoms_within_3.5_Å_of_the_moving_O_xyz": "O 0.00 0.00 0.00; In -1.14 -0.18 1.67; In 0.72 2.15 0.21; In 2.07 -1.11 0.46; In -1.88 -0.09 -1.66; O 0.33 2.06 -1.83; O 0.55 -2.75 0.08; O -1.02 2.21 1.48; O -0.25 -0.66 -2.86; O 2.78 -0.02 -1.32; O -1.49 -2.37 1.79; In 1.49 0.76 -2.93", "imaginary_wavenumber_cm⁻¹": 182}, "end": {"trapped_electrons": {"of_the_highest_filled_level": "In with 4 O has 21% (and gains 0.59 e), In with 5 O has 19% (and gains 0.52 e)", "closest_of_those_metals": "In–In at 2.90 Å, against 3.67 in the perfect film"}, "metals_about_the_emptied_site": "In3"}, "end_over_the_start_eV": {"r²SCAN": -1.35, "HSE06": -1.34, "DD-PBE0": -1.36, "HISS": -1.44, "HSE06, relaxed": -1.35}, "barrier_eV": {"r²SCAN": 0.79, "HSE06": 1.11, "DD-PBE0": 1.16, "HISS": 1.68, "HSE06, relaxed": 1.08}, "barrier's_range_across_methods": {"eV": 0.89, "percent_of_their_mean": 77}, "zero-point_change_eV": -0.09, "other_saddles_that_slow_it": [{"over_r²SCAN's_highest_eV": {"r²SCAN": -0.27, "HSE06": -0.61, "DD-PBE0": -0.67, "HISS": -1.17}, "imaginary_wavenumber_cm⁻¹": 68, "zero-point_change_eV": 0.0, "prefactor_THz": {"100 °C": 3.3, "250 °C": 3.4, "400 °C": 3.5}}], "rates": {"100 °C": {"prefactor_THz": 640.0, "log10_of_the_rate_per_second": {"DD-PBE0": -0.9}}, "250 °C": {"prefactor_THz": 460.0, "log10_of_the_rate_per_second": {"DD-PBE0": 3.5}}, "400 °C": {"prefactor_THz": 400.0, "log10_of_the_rate_per_second": {"DD-PBE0": 5.9}}}, "notes": ["At the saddle, in r²SCAN, HSE06, HISS and relaxed HSE06, the highest filled level lies over the conduction edge or within 0.3 eV of it, so in a larger cell the band may take its electrons.", "Its rates count the other saddle given too, while the barrier and the prefactor beside them are those of r²SCAN's highest alone. A height over it is from single points at both saddles, as the search left them, with spin tested only at a narrow gap."]}], "notes": ["The search went on past any minimum in which its electrons stayed on the same two metals, or in the same lone pair of a Sn, Sb or Ge, and counted that as its own site."]}], "note_on_the_runs": "A run of rough relaxations has up to four, with the time of all and the steps of the longest.", "run_times": ["rough r²SCAN relaxations of a search, in our DFT code, 6 runs (151 atoms): 553 to 1,255 s each on 4 vCPUs (AMD EPYC, Intel Xeon).", "rough r²SCAN bands, with their saddles and descents, in our DFT code, 72 runs (151 atoms): 110 to 4,851 s each on 4 vCPUs (AMD EPYC, Intel Xeon).", "r²SCAN saddle search and single point, in our DFT code, 6 runs (151 atoms): 169 to 545 s each on 8 vCPUs (AMD EPYC, Intel Xeon).", "HSE06 saddle search and single point, in our DFT code, 5 runs (151 atoms): 28 to 48 s each on one H100.", "a rough r²SCAN saddle and its descents, in our DFT code (151 atoms): 380 s on 4 vCPUs (AMD EPYC).", "single points in HSE06, DD-PBE0, HISS, with the search for lower states, in our DFT code, 8 runs (151 atoms): 35 to 102 s each on one H100.", "r²SCAN relaxation and single point, in our DFT code, 4 runs (151 atoms): 128 to 162 s each on 8 vCPUs (AMD EPYC, Intel Xeon).", "HSE06 relaxation and single point, in our DFT code, 4 runs (151 atoms): 19 to 23 s each on one H100.", "the whole cell's rough r²SCAN force constants, by finite differences, in our DFT code, 8 runs (151 atoms): 127 to 183 s each on one H100.", "single points in r²SCAN, HSE06, DD-PBE0, HISS, with the search for lower states, in our DFT code, 6 runs (151 atoms): 37 to 155 s each on one H100."]}